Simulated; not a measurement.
{"capacitor": "A film of polar (Pca2₁) Hf₀.₅Zr₀.₅O₂ (111), 6 cation planes thick, at the polar bulk's lattice, between Ir(111) electrodes, polarised upwards, with one O vacancy just under cation plane 6 (by its place in the cubic fluorite), on a site that is fourfold in the bulk", "model": "It's a periodic stack at 0 K, which starts as one domain with abrupt, coherent interfaces, though the search may move their outermost anions. One slab of the electrode joins the film's top to the next image's bottom, which shorts the capacitor. The cell's area is 45.3 Å², each plane has 4 of the film's cations, and the electrodes are strained onto it. The alloy is one ordered arrangement, with the same composition in every layer, so its gap can differ from a random alloy's. Unless a change is named, the film starts stoichiometric, with each face ending in a whole plane of O, one for each outermost cation. Its polar axis is at about 55° to its normal. Polarisation is counted from the cubic fluorite's, with every O kept between its two planes of cations.", "method": "Plane-wave PAW DFT in VASP 6.6.1 at 520 eV, with 4 irreducible k-points, Gaussian smearing of 0.15 eV and no spin. For each face the learned potential PET-MAD proposed structures, from a basin-hopping search of the registry and the outermost atoms' places, at one orientation of the electrode. Where it found several low ones, they were ranked by three DFT steps each, in a film of 4 cation planes whose middle was held as in the bulk. The whole stack's atoms and its third cell vector were then relaxed in r²SCAN+rVV10, with PET-MAD proposing the steps. Every other method is a single point on that structure. In that relaxed stack PET-MAD tried 2 anions to take. After three DFT steps its best starts had 0.00 eV and -0.18 eV (from the unrelaxed site) (where the defect left its sort of site) over the one that was relaxed in r²SCAN+rVV10, as a neutral cell. The defect repeats every 45 Å² (2.2×10¹⁴ cm⁻²), with its nearest image 7.1 Å away. A defect can trade electrons with the electrodes, and a charged one is then a sheet of charge, which can cost more than a dilute one would. The O goes to O₂ at 0 K, with no zero-point energy or correction of the molecule's binding. Where atoms took each other's sites, the defect is given where it ended. The emptied site is carried with the cation planes beside it. The bands' shifts are those of the electrostatic potential at the cations. A barrier is the distance from the Fermi level to the film's band edge, extrapolated to its outermost cations along the straight line of the electrostatic potential at its middle's atoms, whose slope is the field. In a polar (001) fluorite that line is fitted with a tail from each face, which falls to 31% a plane, so its field is the one that the middle would have without the faces' distortions. r²SCAN+rVV10's edges are those of a crystal that repeats the film's middle, on a Γ-centred mesh and without spin–orbit coupling. A layer's offset is null where it lacks a fifth or more of the bulk's anions.", "known_errors": "These energies have no measured values to be checked against. Faces of nearly the same energy can have very different barriers, and the search can miss a lower one. Between HfO₂, Hf₀.₅Zr₀.₅O₂ and ZrO₂ on one electrode, beyond the usual shift between those films, 30% of the barriers differed by over 0.25 eV (14% of their mean), and the worst by 2.5 eV, which can reverse the change on switching. So such a difference may come from the face that was found, and not from the film or electrode.", "numerical_checks": "The relaxation took 7 DFT points, and left a largest force of 0.022 eV/Å. A single point with spin ended with no moment over 0.05 µB.", "the_film's_bulk": {"lattice": "stress-free", "atoms_in_its_cell": 12, "that_cell's_r²SCAN+rVV10_edges_A": [5.245, 5.035, 5.057], "angles_deg": [90.0, 90.0, 90.0], "gaps_eV": {"r²SCAN+rVV10": 4.59, "PBEsol": 4.03, "LDA": 3.97, "RPBE": 4.14, "TASK": 5.33, "HSE06": 5.75}, "the_polar_phase's_r²SCAN+rVV10_polarisation_across_the_film_uC_per_cm2": 31.9, "its_PBEsol_optical_permittivity": 5.31}, "the_electrodes": {"crystal": "fcc Ir", "face": "Ir(111)", "r²SCAN+rVV10_bulk_a_b_c_A": [3.847, 3.847, 3.847], "principal_strains_to_fit_the_film_percent": [1.8, -0.8], "atomic_planes": 5, "atoms_in_its_first_plane": {"Ir": 7}}, "energy_to_make_it_eV": {"r²SCAN+rVV10": 5.19, "PBEsol": 4.85, "LDA": 5.44, "RPBE": 3.94, "the_methods_agree_in_sign": "yes", "PBEsol_on_a_finer_k-mesh": 4.85}, "without_the_defect": {"outcome": "It stays polar, with 106% of the bulk's polarisation across its middle.", "r²SCAN+rVV10_barriers_at_the_bottom_and_top_eV": {"for_electrons": [2.14, 2.28], "for_holes": [2.43, 2.29]}, "r²SCAN+rVV10_upward_field_MV_per_cm": 1.0}, "r²SCAN+rVV10_surroundings": {"the_emptied_site": {"height_above_the_bottom_cation_plane_A": 13.98, "its_nearest_atoms_before_A": "Hf 2.09; Zr 2.15; Zr 2.19; Hf 2.20; O 2.48; O 2.51; O 2.52; O 2.53", "and_after_A": "O 1.85; Hf 1.98; O 2.25; O 2.27; O 2.31; Zr 2.33; Zr 2.34; O 2.48"}, "electrons_that_the_electrode's_own_atoms_gain_at_the_bottom_and_top_by_Bader": [0.14, 0.54], "cation_planes_from_the_bottom": {"height_A": [0.0, 2.95, 5.9, 8.86, 11.84, 14.83], "cations'_offset_above_their_layer's_anions_A": [0.09, 0.14, 0.13, 0.13, 0.1, 0.39], "that_offset_in_the_bulk_A": [0.17, 0.17, 0.17, 0.17, 0.17, 0.17], "states_at_the_Fermi_level_per_eV_and_cation": [0.058, 0.0036, 0.00022, 0.00024, 0.0048, 0.089], "cations'_mean_Bader_charge_e": [2.6, 2.67, 2.67, 2.67, 2.66, 2.47], "that_offset_without_the_defect_A": [0.13, 0.18, 0.18, 0.18, 0.17, 0.24], "the_defect's_shift_of_the_bands_against_the_Fermi_level_eV": [-0.11, -0.26, -0.44, -0.61, -0.68, -0.26]}}, "r²SCAN+rVV10_structure": {"formula": "O47Hf12Zr12Ir35", "cell_A": [[-3.486, 6.227, 0.0], [-7.27, 0.0, 0.0], [-3.116, -1.442, 29.305]], "only_these_atoms_are_printed": "those within 4.5 Å of the defect", "the_emptied_site_x_y_z_A": [-6.63, 2.3, 13.98], "atoms_x_y_z_A": "O -6.71 3.06 9.83; O -0.33 0.50 10.62; O -4.32 3.86 10.88; O -8.83 3.36 11.12; Hf -3.20 2.21 11.65; Zr -7.06 2.20 11.68; Zr -8.32 5.31 11.96; Hf -4.86 5.45 12.08; O -5.21 1.38 12.17; O -6.58 4.07 12.50; O -10.16 5.30 12.76; O -1.42 1.41 12.76; O -3.72 3.00 13.44; O -7.66 5.97 13.83; O -5.06 5.54 14.21; Hf -4.86 1.54 14.40; O -8.47 3.51 14.54; Zr -3.28 4.55 14.82; O -6.62 0.65 14.82; Zr -1.25 1.44 15.04; Hf -6.82 4.58 15.07; O -5.23 3.32 15.41; O -3.21 1.50 15.50; Ir -5.32 3.37 17.55; Ir -5.92 0.69 17.58; Ir -7.94 2.49 17.58"}, "run_times": ["r²SCAN+rVV10 relaxation of the film's bulk crystal in VASP (12 atoms): 830 s on 32 vCPUs (AMD EPYC).", "r²SCAN+rVV10, PBEsol, LDA, RPBE, TASK band edges of the film's bulk crystal in VASP (12 atoms): 117 s on 32 vCPUs (AMD EPYC).", "HSE06 band edges of the film's bulk crystal in VASP (12 atoms): 3,415 s on 32 vCPUs (AMD EPYC).", "r²SCAN+rVV10 Berry phases and PBEsol optical permittivity of the film's bulk crystal in VASP (12 atoms): 938 s on 32 vCPUs (AMD EPYC).", "r²SCAN+rVV10 relaxation of an electrode's bulk crystal in VASP (4 atoms): 359 s on 16 vCPUs (AMD EPYC).", "r²SCAN+rVV10 relaxation and single points of a molecule in VASP (2 atoms): 313 s on 16 vCPUs (AMD EPYC).", "search for an interface's structure with the learned potential PET-MAD, 2 runs (71 atoms): 267 to 488 s each on 32 vCPUs (AMD EPYC, Intel Xeon).", "first relaxation of a capacitor with the learned potential PET-MAD, 5 runs (83 to 107 atoms): 11 to 18 s each on 8 vCPUs (AMD EPYC, Intel Xeon).", "r²SCAN+rVV10 relaxation of a capacitor in VASP, with steps from PET-MAD, 9 runs (83 to 107 atoms): 1,301 to 7,060 s each on 32 vCPUs (AMD EPYC, Intel Xeon).", "search for a defect's site with the learned potential PET-MAD (107 atoms): 123 s on 32 vCPUs (AMD EPYC).", "r²SCAN+rVV10 single point of a capacitor in VASP, with Bader charges by critic2, 2 runs (106 to 107 atoms): 948 to 960 s each on 32 vCPUs (AMD EPYC).", "PBEsol, LDA, RPBE single points of a capacitor in VASP, 2 runs (106 to 107 atoms): 646 to 667 s each on 32 vCPUs (AMD EPYC).", "PBEsol single point of a capacitor in VASP, 2 runs (106 to 107 atoms): 694 to 824 s each on 32 vCPUs (AMD EPYC).", "r²SCAN+rVV10 single point of a capacitor with spin in VASP, 2 runs (106 to 107 atoms): 1,402 to 1,857 s each on 32 vCPUs (AMD EPYC, Intel Xeon).", "TASK single point of a capacitor in VASP (107 atoms): 919 s on 32 vCPUs (AMD EPYC).", "r²SCAN+rVV10 band edges and Berry phase of a crystal that repeats the film's middle in VASP (12 atoms): 64 s on 32 vCPUs (Intel Xeon)."]}